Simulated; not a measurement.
{"material": "I-43d Bi₄Si₃O₁₂(100) on I-42m NiSi₃P₄(100)", "family": "junctions of semiconductors and insulators", "design": {"substrate": "NiSi3P4", "film": "Bi4Si3O12", "fit": 1}, "method": "One abrupt interface between two stoichiometric slabs in vacuum, at 0 K, with the film strained to the substrate. Indices are on the axes of each space group's standard setting. Each crystal was relaxed beforehand in r²SCAN+rVV10 in VASP. The learned potential PET-MAD ranked its faces and endings, and with D3 chose the arrangement, and but for magnetic metals and some other magnets set the film's thinning and inner displacements and each slab's far face, which DFT holds as they are. r²SCAN+rVV10 in our DFT code (PAW, 480 eV, dipole correction) relaxed up to 6 Å on each side of the interface, and the same atoms of each slab alone, for up to three pairs of endings. The values are those of the pair with the highest work of separation less the cost of its two cuts, which is the potential's less what the bare slabs gain in DFT. Band edges are those of the unstrained bulk crystals in HSE06, plus any spin–orbit shift, lined up by the atoms' potentials in each slab's middle, and followed to the interface along any field there. The spin–orbit shifts of Bi₄Si₃O₁₂ are HSE06's own, on that build. They're how far the whole zone's edges move, against the mean potential, when the coupling is turned on.", "check_against_measurements": {"summary": "The valence offsets were compared with published measurements on 103 pairs, whatever face was measured, and the conduction offsets on 40, many of them derived from measured gaps. They were 0.91 and 0.93 eV off (root mean square). Half of the valence offsets were within 0.38 eV, but 19 missed by over 1 eV, and the worst by 3.9 eV. Sorted afterwards, those with a face that is said to be made neutral by a partly filled plane, or with a warning of a field, did no better than predicting no change, and those with a gap of over 6 eV were about 1.2 eV off. The work and the dipole are unchecked. About a fifth of the library was added after this comparison: most of its magnets, ordered alloys and semimetals, every crystal of over 24 atoms, and those with Pr, Nd or a noble gas.", "properties": {"valence offset": {"bar": "missed, with a mean error in a change of 0.92 eV, against a bar of 0.35 and 1.76 for predicting no change", "least_change_taken_as_resolved": "0.95 eV"}, "conduction offset": {"bar": "missed, with a mean error in a change of 0.70 eV, against a bar of 0.35 and 1.42 for predicting no change", "least_change_taken_as_resolved": "0.95 eV"}}}, "known_limit": "Our DFT code often warns that a k-mesh, which is shifted off Γ, lacks the crystal's symmetry. For 107 bulk crystals with that warning, the HSE06 gaps were within 0.1 eV of VASP's. Its effect on the slabs is untested.", "warnings": ["Only those faces of Bi₄Si₃O₁₂ that have small cells were tried, so it may have one of lower energy.", "Nothing tests how far the two crystals would react in time, or whether this interface could be grown. Other faces, endings or oxygen contents can give very different values."], "caution": "Some of these results are doubtful; see the notes after them.", "substrate": {"formula": "NiSi3P4", "space_group": "I-42m", "lattice_lengths_A": [5.155, 5.155, 10.338], "face": "(100)", "cells_in_the_ending": 1, "outer_planes_before_relaxing": "P₂, NiSi₃ at 1.3 Å, P₄ at 2.6 Å (the cut goes through a plane of P₄, and leaves it partly filled, with P₂)", "on_the_relaxed_bare_face": "each element's outermost atom lies at a depth of 0.0 Å for P, 1.2 Å for Si and 1.7 Å for Ni", "hse06_gap_eV": 0.9, "r2scan_rvv10_gap_without_spin_orbit_coupling_eV": 0.42, "spin_orbit_coupling_included": false, "bare_ionisation_energy_eV": 5.35, "bare_electron_affinity_eV": 4.45}, "film": {"formula": "Bi4Si3O12", "space_group": "I-43d", "lattice_lengths_A": [10.239, 10.239, 10.239], "face": "(100)", "cells_in_the_ending": 1, "outer_planes_before_relaxing": "O, O at 0.6 Å, Si at 1.2 Å, O₃ at 1.7 Å (the cut goes through a plane of Si₂, and leaves it partly filled, with Si)", "on_the_relaxed_bare_face": "each element's outermost atom lies at a depth of 0.0 Å for O, 1.1 Å for Bi and 1.2 Å for Si", "note": "The lattice lengths are the unstrained crystal's, and the bare levels the strained film's.", "hse06_gap_eV": 4.69, "r2scan_rvv10_gap_without_spin_orbit_coupling_eV": 4.54, "spin_orbit_coupling_included": true, "bare_ionisation_energy_eV": 7.74, "bare_electron_affinity_eV": 3.04}, "fit": "1 cell of Bi₄Si₃O₁₂(100) on 2 of NiSi₃P₄(100), with [001] along [010], in 106.6 Å² and 296 atoms; the film is strained by +1.0% and +0.7% in the plane and −0.1% along its normal", "values": {"valence_offset_eV": -2.18, "conduction_offset_eV": 1.61, "work_of_separation_J_per_m2": 1.01, "shortest_distance_across_A": 1.64, "interface_dipole_eV": 0.21, "alignment": "straddling (type I), with the lower conduction edge in NiSi₃P₄ and the higher valence edge in NiSi₃P₄"}, "standard_errors": {"work_of_separation_J_per_m2": 0.05, "valence_offset_eV": 0.12, "conduction_offset_eV": 0.12, "interface_dipole_eV": 0.04, "shortest_distance_across_A": 0.01}, "definitions": {"valence_offset_eV": "The film's valence edge less the substrate's.", "conduction_offset_eV": "The film's conduction edge less the substrate's.", "work_of_separation_J_per_m2": "The energy to part the interface into two relaxed slabs, with the film still strained.", "shortest_distance_across_A": "The shortest distance between an atom of the substrate and one of the film.", "interface_dipole_eV": "How far joining raises the film's levels against the substrate's, from where a common vacuum level puts them.", "standard_errors": "Rough allowances for tied endings, a field in a slab, charge in r²SCAN's bands or a semimetal's gap on the k-mesh. They aren't statistical, and leave out the method's own error."}, "search": ["the learned potential PET-MAD, with D3's dispersion, relaxed 48 placings of 2 pairs of endings, and has a work of separation of 1.16 J/m² for this one", "NiSi₃P₄ ends, before relaxing and in one cell of its face, in P₂, NiSi₃ at 1.3 Å, P₄ at 2.6 Å (the cut goes through a plane of P₄, and leaves it partly filled, with P₂)", "Bi₄Si₃O₁₂ ends, before relaxing and in one cell of its face, in O, O at 0.6 Å, Si at 1.2 Å, O₃ at 1.7 Å (the cut goes through a plane of Si₂, and leaves it partly filled, with Si)"], "other_endings": ["in the same DFT with NiSi₃P₄ ending in another arrangement of the same planes, which ranks 0.01 J/m² behind: valence offset −1.95 eV, conduction offset +1.84 eV, dipole +0.13 eV and work of separation 1.11 J/m², with a bare ionisation energy of 5.66 eV for NiSi₃P₄ and O–Si nearest across (its joined cell's furthest atom, of Bi, moved 1.34 Å; less sure, for a field in a slab, next to no gap in the joined cell, states deep in a bare slab's gap, a rearranged joined cell and a rearranged bare slab)", "another pair of endings ties with the first, in this ranking or in the potential's alone, so its values could have come first"], "bonding": "shortest distance across 1.64 Å (O–Si, the film's atom first); contacts within 1.17 times their covalent radii and 0.7 Å of both atoms' shortest: O–Si 1.9 per nm² at 1.64–1.67 Å, O–Ni 0.9 per nm² at 1.89 Å, Bi–P 1.9 per nm² at 2.74–2.82 Å", "structure": {"cell_A": [[10.31, 0.0, 0.0], [0.0, 10.338, 0.0], [0.0, 0.0, 60.48]], "symbols": "P P Ni Si Si Si P P P P Ni Si Si Si P P P P Ni Si Si Si P P P P Ni Si Si Si P P P P Ni Si Si Si P P P P Ni Si Si Si P P P P Ni Si Si Si P P P P Ni Si Si Si P P P P Ni Si Si Si P P P P Ni Si Si Si P P P P Ni Si Si Si P P P P Ni Si Si Si P P P P Ni Si Si Si P P P P Ni Si Si Si P P P P Ni Si Si Si P P P P Ni Si Si Si P P P P Ni Si Si Si P P P P Ni Si Si Si P P O O Si O O O Bi Bi O Si O O Bi Bi O O O O Si Si O O O O Bi Bi O O Si O O Bi Bi O O O O Si Si O O O O Bi Bi O O Si O O Bi Bi O O O O Si Si O O O O Bi Bi O O Si O O Bi Bi O O O O Si Si O O O O Bi Bi O O Si O O Bi Bi O O O O Si Si O O O O Bi Bi O O Si O O Bi Bi O O O O Si Si O O O O Bi Bi O O Si O O Bi Bi O O O O Si Si O O O O Bi Bi O O Si O Bi Bi O O O Si O O", "substrate_atoms": 144, "positions_from_the_learned_potential_A": [[1.7, 4.58, 7.89], [3.3, 6.23, 7.95], [0.87, 9.7, 9.62], [5.1, 5.34, 9.22], [2.26, 7.88, 9.29], [2.79, 2.78, 8.94], [4.04, 9.04, 10.28], [1.3, 1.42, 10.18], [3.86, 3.98, 10.55], [1.31, 6.38, 10.7], [2.6, 5.13, 11.87], [2.55, 10.32, 11.46], [10.3, 2.53, 11.68], [0.03, 7.82, 11.79], [1.3, 3.88, 12.98], [3.84, 6.44, 13.0], [1.31, 9.17, 13.04], [3.87, 1.19, 12.99], [0.0, 0.0, 14.28], [0.0, 5.17, 14.28], [2.58, 7.75, 14.28], [2.58, 2.58, 14.28], [3.91, 9.11, 15.53], [1.25, 1.23, 15.53], [3.82, 3.94, 15.62], [1.33, 6.4, 15.62], [2.58, 5.17, 16.86], [2.58, 0.0, 16.86], [5.15, 2.58, 16.86], [0.0, 7.75, 16.86], [1.33, 3.94, 18.11], [3.82, 6.4, 18.11], [1.25, 9.11, 18.19], [3.91, 1.23, 18.19], [0.0, 0.0, 19.44], [5.15, 5.17, 19.44], [2.58, 7.75, 19.44], [2.58, 2.58, 19.44], [3.91, 9.11, 20.68], [1.25, 1.23, 20.68], [3.82, 3.94, 20.77], [1.33, 6.4, 20.77], [2.58, 5.17, 22.02], [2.58, 0.0, 22.02], [0.0, 2.58, 22.02], [0.0, 7.75, 22.02], [1.33, 3.94, 23.26], [3.82, 6.4, 23.26], [1.25, 9.11, 23.35], [3.91, 1.23, 23.35], [0.0, 0.0, 24.59], [0.0, 5.17, 24.59], [2.58, 7.75, 24.59], [2.58, 2.58, 24.59], [3.88, 9.12, 25.83], [1.33, 1.17, 25.81], [3.74, 3.97, 25.9], [1.34, 6.43, 25.99], [2.46, 5.04, 27.25], [2.68, 0.06, 27.32], [0.04, 2.54, 27.07], [0.09, 7.95, 27.23], [1.3, 3.61, 28.53], [3.68, 6.36, 28.52], [1.34, 9.25, 28.75], [4.33, 1.14, 28.47], [1.02, 1.32, 29.03], [10.22, 4.99, 29.7], [2.63, 7.68, 30.19], [2.92, 1.91, 30.11], [4.06, 3.71, 30.94], [0.99, 6.31, 31.13], [6.86, 4.58, 7.89], [8.45, 6.23, 7.95], [6.03, 9.7, 9.62], [10.25, 5.34, 9.22], [7.42, 7.88, 9.29], [7.95, 2.78, 8.94], [9.19, 9.04, 10.28], [6.45, 1.42, 10.18], [9.02, 3.98, 10.55], [6.46, 6.38, 10.7], [7.76, 5.13, 11.87], [7.71, 10.32, 11.46], [5.15, 2.53, 11.68], [5.18, 7.82, 11.79], [6.46, 3.88, 12.98], [8.99, 6.44, 13.0], [6.47, 9.17, 13.04], [9.02, 1.19, 12.99], [5.15, 0.0, 14.28], [5.15, 5.17, 14.28], [7.73, 7.75, 14.28], [7.73, 2.58, 14.28], [9.06, 9.11, 15.53], [6.4, 1.23, 15.53], [8.98, 3.94, 15.62], [6.49, 6.4, 15.62], [7.73, 5.17, 16.86], [7.73, 0.0, 16.86], [10.31, 2.58, 16.86], [5.15, 7.75, 16.86], [6.49, 3.94, 18.11], [8.98, 6.4, 18.11], [6.4, 9.11, 18.19], [9.06, 1.23, 18.19], [5.15, 0.0, 19.44], [10.31, 5.17, 19.44], [7.73, 7.75, 19.44], [7.73, 2.58, 19.44], [9.06, 9.11, 20.68], [6.4, 1.23, 20.68], [8.98, 3.94, 20.77], [6.49, 6.4, 20.77], [7.73, 5.17, 22.02], [7.73, 0.0, 22.02], [5.15, 2.58, 22.02], [5.15, 7.75, 22.02], [6.49, 3.94, 23.26], [8.98, 6.4, 23.26], [6.4, 9.11, 23.35], [9.06, 1.23, 23.35], [5.15, 0.0, 24.59], [5.15, 5.17, 24.59], [7.73, 7.75, 24.59], [7.73, 2.58, 24.59], [9.0, 9.18, 25.9], [6.43, 1.22, 25.8], [8.99, 3.92, 25.87], [6.43, 6.45, 25.9], [7.85, 5.32, 26.98], [7.6, 0.05, 27.39], [5.15, 2.62, 27.01], [4.96, 7.66, 27.17], [6.48, 4.04, 28.04], [9.15, 6.43, 28.3], [6.36, 8.79, 28.47], [9.1, 1.32, 28.52], [6.23, 0.47, 29.31], [5.21, 5.04, 29.6], [7.74, 7.46, 29.69], [7.36, 2.5, 29.39], [8.39, 4.06, 30.82], [6.91, 5.78, 30.94], [0.37, 5.63, 52.59], [8.39, 4.03, 52.51], [9.8, 4.51, 51.88], [3.03, 5.11, 51.43], [3.04, 8.0, 51.32], [9.14, 5.39, 50.58], [0.12, 7.31, 51.06], [7.04, 5.27, 51.31], [0.35, 3.32, 51.13], [3.17, 6.52, 50.65], [6.27, 3.48, 50.68], [9.98, 9.58, 50.67], [3.5, 9.87, 49.95], [2.32, 3.35, 50.36], [4.52, 1.58, 50.0], [1.8, 0.91, 50.31], [1.75, 6.53, 49.71], [4.53, 6.43, 49.77], [0.53, 0.07, 49.64], [5.69, 2.58, 49.48], [9.58, 7.41, 48.91], [7.12, 5.98, 49.07], [6.98, 1.8, 48.79], [9.85, 0.98, 48.68], [7.54, 10.04, 48.6], [9.22, 3.11, 48.66], [1.51, 9.44, 48.63], [5.05, 3.57, 48.31], [8.37, 6.6, 48.2], [1.1, 3.5, 48.24], [5.39, 9.74, 48.16], [1.45, 7.32, 47.68], [5.07, 5.77, 47.86], [2.86, 5.29, 47.44], [3.57, 7.97, 47.55], [7.65, 7.78, 47.29], [9.0, 5.34, 47.34], [4.49, 9.15, 46.93], [1.97, 4.03, 46.93], [7.8, 0.17, 46.56], [8.94, 2.65, 46.56], [3.59, 0.04, 46.32], [2.83, 2.79, 46.32], [4.94, 2.27, 46.1], [1.49, 0.56, 46.1], [5.41, 8.58, 45.72], [1.01, 4.58, 45.72], [8.37, 1.41, 45.66], [1.21, 8.79, 45.6], [5.21, 4.38, 45.6], [9.21, 4.85, 45.23], [7.52, 8.31, 45.22], [9.74, 6.96, 45.0], [7.0, 6.2, 45.0], [7.13, 1.98, 44.77], [9.6, 0.84, 44.77], [5.79, 5.29, 44.38], [0.63, 7.87, 44.38], [4.42, 2.06, 43.99], [2.0, 0.76, 43.99], [1.86, 6.99, 43.78], [4.56, 6.18, 43.78], [2.36, 4.86, 43.55], [4.06, 8.31, 43.55], [6.42, 4.39, 43.17], [10.31, 8.77, 43.17], [3.21, 1.41, 43.1], [6.19, 8.53, 43.04], [0.23, 4.63, 43.04], [6.64, 2.27, 42.66], [10.09, 0.56, 42.66], [7.96, 0.06, 42.43], [8.77, 2.77, 42.43], [2.56, 2.62, 42.22], [3.86, 0.21, 42.22], [9.66, 4.0, 41.83], [7.08, 9.16, 41.83], [2.64, 5.34, 41.44], [3.78, 7.82, 41.44], [8.74, 5.21, 41.21], [7.99, 7.96, 41.21], [10.09, 7.44, 40.99], [6.64, 5.73, 40.99], [0.25, 3.41, 40.61], [6.17, 9.75, 40.61], [3.21, 6.58, 40.55], [6.37, 3.62, 40.49], [0.05, 9.55, 40.49], [4.06, 10.02, 40.11], [2.36, 3.14, 40.11], [4.58, 1.79, 39.88], [1.84, 1.03, 39.88], [1.97, 7.15, 39.66], [4.45, 6.01, 39.65], [0.64, 0.12, 39.27], [5.78, 2.7, 39.27], [9.57, 7.23, 38.88], [7.16, 5.93, 38.88], [7.02, 1.82, 38.66], [9.72, 1.01, 38.67], [7.51, 10.03, 38.44], [9.22, 3.14, 38.44], [1.27, 9.56, 38.06], [5.15, 3.6, 38.06], [8.37, 6.58, 37.99], [1.03, 3.36, 37.93], [5.39, 9.8, 37.93], [1.49, 7.44, 37.55], [4.93, 5.73, 37.55], [2.81, 5.23, 37.32], [3.61, 7.94, 37.32], [7.7, 7.8, 37.13], [9.02, 5.4, 37.06], [4.48, 9.18, 36.72], [1.91, 4.01, 36.7], [7.91, 0.16, 36.32], [8.78, 2.75, 36.34], [3.55, 0.07, 36.18], [2.8, 2.78, 36.11], [4.89, 2.33, 35.97], [1.44, 0.56, 36.0], [5.34, 8.62, 35.41], [1.01, 4.59, 35.48], [8.31, 1.47, 35.43], [0.92, 8.86, 35.57], [5.05, 4.45, 35.42], [9.25, 4.85, 35.02], [7.64, 8.26, 34.99], [9.82, 6.92, 34.62], [7.03, 6.15, 34.89], [6.99, 1.92, 34.59], [9.66, 1.14, 34.55], [5.8, 5.3, 34.23], [0.7, 7.98, 34.2], [4.29, 1.94, 33.71], [2.04, 0.44, 33.83], [2.15, 7.34, 33.83], [4.68, 6.29, 33.55], [2.51, 4.93, 32.93], [4.21, 8.34, 33.39], [6.39, 4.24, 33.18], [0.0, 8.87, 33.04], [2.82, 1.61, 33.03], [6.48, 8.43, 32.91], [6.2, 2.23, 32.52], [10.17, 0.53, 32.58], [8.06, 0.23, 32.54], [1.78, 2.83, 32.85], [3.09, 1.01, 31.5], [7.13, 9.45, 31.82], [8.13, 8.61, 30.79], [5.92, 10.26, 31.14]], "relaxed_positions_A": [[1.7, 4.58, 7.89], [3.3, 6.23, 7.95], [0.87, 9.7, 9.62], [5.1, 5.34, 9.22], [2.26, 7.88, 9.29], [2.79, 2.78, 8.94], [4.04, 9.04, 10.28], [1.3, 1.42, 10.18], [3.86, 3.98, 10.55], [1.31, 6.38, 10.7], [2.6, 5.13, 11.87], [2.55, 10.32, 11.46], [10.3, 2.53, 11.68], [0.03, 7.82, 11.79], [1.3, 3.88, 12.98], [3.84, 6.44, 13.0], [1.31, 9.17, 13.04], [3.87, 1.19, 12.99], [0.0, 0.0, 14.28], [0.0, 5.17, 14.28], [2.58, 7.75, 14.28], [2.58, 2.58, 14.28], [3.91, 9.11, 15.53], [1.25, 1.23, 15.53], [3.82, 3.94, 15.62], [1.33, 6.4, 15.62], [2.58, 5.17, 16.86], [2.58, 0.0, 16.86], [5.15, 2.58, 16.86], [0.0, 7.75, 16.86], [1.33, 3.94, 18.11], [3.82, 6.4, 18.11], [1.25, 9.11, 18.19], [3.91, 1.23, 18.19], [0.0, 0.0, 19.44], [5.15, 5.17, 19.44], [2.58, 7.75, 19.44], [2.58, 2.58, 19.44], [3.91, 9.11, 20.68], [1.25, 1.23, 20.68], [3.82, 3.94, 20.77], [1.33, 6.4, 20.77], [2.58, 5.17, 22.02], [2.58, 0.0, 22.02], [0.0, 2.58, 22.02], [0.0, 7.75, 22.02], [1.33, 3.94, 23.26], [3.82, 6.4, 23.26], [1.25, 9.11, 23.35], [3.91, 1.23, 23.35], [0.0, 0.0, 24.59], [0.0, 5.17, 24.59], [2.58, 7.75, 24.59], [2.58, 2.58, 24.59], [3.88, 9.13, 25.84], [1.31, 1.18, 25.85], [3.74, 3.98, 25.91], [1.35, 6.41, 26.01], [2.49, 5.06, 27.3], [2.67, 0.03, 27.32], [0.0, 2.55, 27.09], [0.1, 7.92, 27.26], [1.26, 3.66, 28.53], [3.73, 6.37, 28.55], [1.37, 9.24, 28.8], [4.29, 1.18, 28.46], [1.02, 1.34, 29.04], [10.21, 5.03, 29.72], [2.65, 7.64, 30.22], [2.91, 1.99, 30.11], [4.04, 3.75, 31.0], [1.0, 6.34, 31.15], [6.86, 4.58, 7.89], [8.45, 6.23, 7.95], [6.03, 9.7, 9.62], [10.25, 5.34, 9.22], [7.42, 7.88, 9.29], [7.95, 2.78, 8.94], [9.19, 9.04, 10.28], [6.45, 1.42, 10.18], [9.02, 3.98, 10.55], [6.46, 6.38, 10.7], [7.76, 5.13, 11.87], [7.71, 10.32, 11.46], [5.15, 2.53, 11.68], [5.18, 7.82, 11.79], [6.46, 3.88, 12.98], [8.99, 6.44, 13.0], [6.47, 9.17, 13.04], [9.02, 1.19, 12.99], [5.15, 0.0, 14.28], [5.15, 5.17, 14.28], [7.73, 7.75, 14.28], [7.73, 2.58, 14.28], [9.06, 9.11, 15.53], [6.4, 1.23, 15.53], [8.98, 3.94, 15.62], [6.49, 6.4, 15.62], [7.73, 5.17, 16.86], [7.73, 0.0, 16.86], [10.31, 2.58, 16.86], [5.15, 7.75, 16.86], [6.49, 3.94, 18.11], [8.98, 6.4, 18.11], [6.4, 9.11, 18.19], [9.06, 1.23, 18.19], [5.15, 0.0, 19.44], [10.31, 5.17, 19.44], [7.73, 7.75, 19.44], [7.73, 2.58, 19.44], [9.06, 9.11, 20.68], [6.4, 1.23, 20.68], [8.98, 3.94, 20.77], [6.49, 6.4, 20.77], [7.73, 5.17, 22.02], [7.73, 0.0, 22.02], [5.15, 2.58, 22.02], [5.15, 7.75, 22.02], [6.49, 3.94, 23.26], [8.98, 6.4, 23.26], [6.4, 9.11, 23.35], [9.06, 1.23, 23.35], [5.15, 0.0, 24.59], [5.15, 5.17, 24.59], [7.73, 7.75, 24.59], [7.73, 2.58, 24.59], [9.04, 9.15, 25.89], [6.43, 1.21, 25.81], [8.98, 3.93, 25.88], [6.45, 6.43, 25.9], [7.82, 5.28, 27.04], [7.66, 0.01, 27.31], [5.15, 2.64, 27.0], [5.0, 7.68, 27.16], [6.45, 4.04, 28.1], [9.12, 6.43, 28.33], [6.36, 8.86, 28.46], [9.07, 1.28, 28.56], [6.13, 0.51, 29.4], [5.22, 5.07, 29.66], [7.71, 7.48, 29.7], [7.36, 2.51, 29.44], [8.42, 4.09, 30.86], [6.93, 5.8, 31.0], [0.31, 5.66, 52.58], [8.33, 4.06, 52.49], [9.74, 4.54, 51.87], [2.97, 5.14, 51.42], [2.97, 8.03, 51.31], [9.08, 5.42, 50.56], [0.05, 7.34, 51.05], [6.97, 5.29, 51.3], [0.28, 3.34, 51.12], [3.11, 6.55, 50.63], [6.2, 3.51, 50.66], [9.91, 9.61, 50.66], [3.44, 9.9, 49.94], [2.25, 3.38, 50.34], [4.46, 1.61, 49.99], [1.73, 0.94, 50.29], [1.68, 6.56, 49.69], [4.46, 6.46, 49.76], [0.46, 0.1, 49.62], [5.62, 2.61, 49.46], [9.52, 7.44, 48.9], [7.06, 6.01, 49.06], [6.92, 1.83, 48.78], [9.79, 1.0, 48.66], [7.47, 10.07, 48.58], [9.16, 3.14, 48.65], [1.45, 9.46, 48.62], [4.99, 3.6, 48.3], [8.3, 6.62, 48.19], [1.04, 3.52, 48.22], [5.33, 9.77, 48.15], [1.39, 7.34, 47.67], [5.01, 5.79, 47.84], [2.79, 5.32, 47.42], [3.5, 8.0, 47.54], [7.59, 7.81, 47.28], [8.94, 5.37, 47.32], [4.43, 9.18, 46.92], [1.91, 4.06, 46.92], [7.73, 0.2, 46.54], [8.87, 2.68, 46.54], [3.53, 0.06, 46.31], [2.77, 2.82, 46.31], [4.87, 2.3, 46.09], [1.42, 0.59, 46.09], [5.35, 8.61, 45.7], [0.95, 4.61, 45.71], [8.3, 1.44, 45.65], [1.15, 8.82, 45.59], [5.14, 4.4, 45.59], [9.15, 4.88, 45.21], [7.45, 8.34, 45.21], [9.67, 6.99, 44.98], [6.93, 6.23, 44.98], [7.06, 2.01, 44.75], [9.54, 0.87, 44.75], [5.73, 5.32, 44.37], [0.56, 7.9, 44.37], [4.35, 2.09, 43.98], [1.94, 0.79, 43.98], [1.8, 7.02, 43.76], [4.5, 6.2, 43.76], [2.29, 4.89, 43.53], [4.0, 8.33, 43.54], [6.36, 4.42, 43.16], [10.24, 8.8, 43.16], [3.15, 1.44, 43.09], [6.12, 8.56, 43.03], [0.17, 4.66, 43.02], [6.58, 2.3, 42.65], [10.03, 0.59, 42.65], [7.9, 0.09, 42.42], [8.71, 2.8, 42.42], [2.49, 2.65, 42.21], [3.79, 0.23, 42.2], [9.59, 4.03, 41.81], [7.01, 9.19, 41.81], [2.58, 5.37, 41.43], [3.72, 7.85, 41.43], [8.68, 5.23, 41.19], [7.92, 7.99, 41.2], [10.03, 7.46, 40.97], [6.58, 5.76, 40.97], [0.19, 3.44, 40.59], [6.1, 9.78, 40.59], [3.15, 6.61, 40.53], [6.3, 3.65, 40.47], [-0.01, 9.57, 40.48], [3.99, 10.05, 40.1], [2.3, 3.17, 40.09], [4.52, 1.82, 39.87], [1.78, 1.06, 39.87], [1.91, 7.18, 39.64], [4.38, 6.04, 39.64], [0.57, 0.15, 39.25], [5.72, 2.73, 39.25], [9.51, 7.26, 38.86], [7.1, 5.96, 38.86], [6.95, 1.85, 38.65], [9.65, 1.04, 38.65], [7.45, 10.05, 38.42], [9.15, 3.17, 38.42], [1.21, 9.59, 38.04], [5.09, 3.63, 38.04], [8.3, 6.61, 37.98], [0.97, 3.39, 37.91], [5.33, 9.83, 37.91], [1.43, 7.47, 37.53], [4.87, 5.75, 37.53], [2.74, 5.25, 37.3], [3.55, 7.97, 37.3], [7.63, 7.83, 37.13], [8.96, 5.43, 37.05], [4.42, 9.21, 36.69], [1.84, 4.04, 36.68], [7.84, 0.19, 36.32], [8.72, 2.77, 36.34], [3.49, 0.1, 36.17], [2.73, 2.8, 36.1], [4.82, 2.35, 35.94], [1.38, 0.57, 35.98], [5.3, 8.66, 35.42], [0.93, 4.61, 35.46], [8.24, 1.49, 35.43], [0.86, 8.86, 35.56], [4.92, 4.48, 35.37], [9.17, 4.89, 35.0], [7.45, 8.3, 34.99], [9.79, 6.9, 34.59], [6.91, 6.18, 34.9], [6.93, 1.95, 34.6], [9.59, 1.17, 34.54], [5.71, 5.32, 34.19], [0.64, 7.99, 34.19], [4.22, 1.93, 33.7], [1.98, 0.43, 33.81], [2.1, 7.36, 33.81], [4.59, 6.27, 33.45], [2.46, 4.94, 33.0], [4.05, 8.32, 33.13], [6.35, 4.25, 33.19], [-0.03, 8.89, 33.02], [2.75, 1.62, 33.02], [6.39, 8.37, 32.86], [6.14, 2.24, 32.52], [10.09, 0.54, 32.58], [7.99, 0.18, 32.62], [1.71, 2.84, 32.89], [3.01, 1.04, 31.48], [7.08, 9.42, 31.85], [8.1, 8.65, 30.78], [5.88, 10.25, 31.18]], "largest_force_eV_per_A": 0.026}, "notes_on_the_results": {"warnings": ["Alone, the slab of NiSi₃P₄ has states deep in its gap, as a face that isn't fully reconstructed does. Its bare levels, the dipole and the work may therefore be far from a real surface's, and so may the line-up where the crystals hardly bond.", "Bi₄Si₃O₁₂'s bare levels, and so the dipole, are those of its partly filled plane, and may be far from a real surface's. So may the line-up, where the crystals hardly bond.", "The joined cell has next to no gap in r²SCAN, so the offsets depend on how the states there are filled.", "The joined cell has rearranged, moving an atom of Ni in NiSi₃P₄ by 1.8 Å and an atom of O in Bi₄Si₃O₁₂ by 1.2 Å, and another search could end elsewhere.", "Alone, the slab of NiSi₃P₄ has rearranged, moving an atom of Si by 1.3 Å. Its bare levels are that slab's, and the work is measured against it.", "Alone, the slab of Bi₄Si₃O₁₂ has rearranged, moving an atom of O by 2.3 Å. Its bare levels are that slab's, and the work is measured against it.", "The comparison with measurements had no search of the whole zone, and took every spin–orbit shift from r²SCAN, so it doesn't test how the edges of Bi₄Si₃O₁₂ are found here."]}, "run_times": ["structure search with the learned potential PET-MAD and D3 (296 atoms): 1,821 s on 16 vCPUs (AMD EPYC).", "r²SCAN+rVV10 potentials and edges of a bulk crystal in our DFT code, 2 runs (8 to 38 atoms): 7 to 25 s each on 16 vCPUs (AMD EPYC, Intel Xeon).", "HSE06 band edges of a bulk crystal in our DFT code (8 atoms): 8 s on 16 vCPUs (AMD EPYC).", "HSE06 band edges of a bulk crystal in our DFT code (38 atoms): 42 s on 60 vCPUs (AMD EPYC).", "r²SCAN+rVV10 relaxation of a slab in our DFT code, 5 runs (144 to 296 atoms): 156 to 2,107 s each on 16 vCPUs (Intel Xeon).", "r²SCAN+rVV10 single point of a slab in our DFT code, 5 runs (144 to 296 atoms): 55 to 439 s each on 16 vCPUs (AMD EPYC, Intel Xeon).", "HSE06 band edges of NiSi₃P₄, at listed points and over the zone, in our DFT code (8 atoms): 9 s on 16 vCPUs (AMD EPYC).", "HSE06 band edges of Bi₄Si₃O₁₂, at listed points and over the zone, in our DFT code (38 atoms): 83 s on 16 vCPUs (Intel Xeon).", "HSE06 band edges of Bi₄Si₃O₁₂ over the zone, without and with spin–orbit coupling, each started from r²SCAN, in our DFT code (38 atoms): 3,776 s on 16 vCPUs (Intel Xeon)."]}